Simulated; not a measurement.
{"material": "Pmc2₁ AlInN₂(100) [wurtzite (11-20)] on Pn-3m Cu₂O(111)", "family": "junctions of semiconductors and insulators", "design": {"substrate": "Cu2O", "film": "AlInN2", "fit": 1}, "method": "One abrupt interface between two stoichiometric slabs in vacuum, at 0 K, with the film strained to the substrate. Indices are on the axes of each space group's standard setting. Each crystal was relaxed beforehand in r²SCAN+rVV10 in VASP. The learned potential PET-MAD ranked its faces and endings, and with D3 chose the arrangement, and but for magnetic metals and some other magnets set the film's thinning and inner displacements and each slab's far face, which DFT holds as they are. r²SCAN+rVV10 in our DFT code (PAW, 480 eV, dipole correction) relaxed up to 6 Å on each side of the interface, and the same atoms of each slab alone, for up to three pairs of endings. The values are those of the pair with the highest work of separation less the cost of its two cuts, which is the potential's less what the bare slabs gain in DFT. Band edges are those of the unstrained bulk crystals in HSE06, plus any spin–orbit shift from r²SCAN in VASP, lined up by the atoms' potentials in each slab's middle, and followed to the interface along any field there.", "check_against_measurements": {"summary": "The valence offsets were compared with published measurements on 103 pairs, whatever face was measured, and the conduction offsets on 40, many of them derived from measured gaps. They were 0.91 and 0.93 eV off (root mean square). Half of the valence offsets were within 0.38 eV, but 19 missed by over 1 eV, and the worst by 3.9 eV. Sorted afterwards, those with a face that is said to be made neutral by a partly filled plane, or with a warning of a field, did no better than predicting no change, and those with a gap of over 6 eV were about 1.2 eV off. The work and the dipole are unchecked. About a fifth of the library was added after this comparison: most of its magnets, ordered alloys and semimetals, every crystal of over 24 atoms, and those with Pr, Nd or a noble gas.", "properties": {"valence offset": {"bar": "missed, with a mean error in a change of 0.92 eV, against a bar of 0.35 and 1.76 for predicting no change", "least_change_taken_as_resolved": "0.95 eV"}, "conduction offset": {"bar": "missed, with a mean error in a change of 0.70 eV, against a bar of 0.35 and 1.42 for predicting no change", "least_change_taken_as_resolved": "0.95 eV"}}}, "warnings": ["Under this face, AlInN₂'s ordered cell has planes with unlike shares of In and Al, where a random alloy's are alike. So its bare levels and the values belong to this ordering and ending, and needn't be the alloy's.", "AlInN₂ is a small ordered cell, which stands for a crystal whose mixed atoms are usually disordered. Its gap and band edges may differ from a random one's by a few tenths of an eV.", "Nothing tests how far the two crystals would react in time, or whether this interface could be grown. Other faces, endings or oxygen contents can give very different values."], "caution": "Some of these results are doubtful; see the notes after them.", "substrate": {"formula": "Cu2O", "space_group": "Pn-3m", "lattice_lengths_A": [4.24, 4.24, 4.24], "face": "(111)", "cells_in_the_ending": 1, "outer_planes_before_relaxing": "O, Cu₄ at 0.6 Å, O at 1.2 Å, O at 2.4 Å", "on_the_relaxed_bare_face": "each element's outermost atom lies at a depth of 0.0 Å for O and 0.6 Å for Cu", "hse06_gap_eV": 1.95, "r2scan_rvv10_gap_without_spin_orbit_coupling_eV": 0.79, "spin_orbit_coupling_included": true, "bare_ionisation_energy_eV": 5.68, "bare_electron_affinity_eV": 3.72}, "film": {"formula": "AlInN2", "space_group": "Pmc2_1", "lattice_lengths_A": [3.288, 5.762, 5.368], "face": "(100)", "cells_in_the_ending": 1, "outer_planes_before_relaxing": "Al₂N₂, In₂N₂ at 1.6 Å", "on_the_relaxed_bare_face": "each element's outermost atom lies at a depth of 0.0 Å for N, 0.3 Å for Al and 1.6 Å for In", "note": "The lattice lengths are the unstrained crystal's, and the bare levels the strained film's.", "hse06_gap_eV": 2.51, "r2scan_rvv10_gap_without_spin_orbit_coupling_eV": 1.75, "spin_orbit_coupling_included": true, "bare_ionisation_energy_eV": 6.85, "bare_electron_affinity_eV": 4.33}, "fit": "2 cells of AlInN₂(100) on 2 of Cu₂O(111), with [010] along [10-1], in 62.3 Å² and 204 atoms; the film is strained by +4.1% and −3.3% in the plane and −0.3% along its normal", "values": {"valence_offset_eV": -0.59, "conduction_offset_eV": -0.02, "work_of_separation_J_per_m2": 2.01, "shortest_distance_across_A": 1.77, "interface_dipole_eV": 0.59, "alignment": "between types I and II, as the two conduction edges are nearly level"}, "standard_errors": {}, "definitions": {"valence_offset_eV": "The film's valence edge less the substrate's.", "conduction_offset_eV": "The film's conduction edge less the substrate's.", "work_of_separation_J_per_m2": "The energy to part the interface into two relaxed slabs, with the film still strained.", "shortest_distance_across_A": "The shortest distance between an atom of the substrate and one of the film.", "interface_dipole_eV": "How far joining raises the film's levels against the substrate's, from where a common vacuum level puts them."}, "search": ["the learned potential PET-MAD, with D3's dispersion, relaxed 32 placings of 2 pairs of endings, and has a work of separation of 2.10 J/m² for this one", "Cu₂O ends, before relaxing and in one cell of its face, in O, Cu₄ at 0.6 Å, O at 1.2 Å, O at 2.4 Å", "AlInN₂ ends, before relaxing and in one cell of its face, in Al₂N₂, In₂N₂ at 1.6 Å", "AlInN₂'s indices are on its ordered cell's axes, and its (100) is the (11-20) face of its parent wurtzite"], "other_endings": ["in the same DFT with AlInN₂ ending in In₂N₂, Al₂N₂ at 1.6 Å, which ranks 0.11 J/m² behind: valence offset −0.74 eV, conduction offset −0.17 eV, dipole −0.74 eV and work of separation 1.89 J/m², with a bare ionisation energy of 5.67 eV for AlInN₂ and N–Cu nearest across (its joined cell's furthest atom, of Cu, moved 0.92 Å; less sure, for the start of a reaction or of mixing)"], "bonding": "shortest distance across 1.77 Å (Al–O, the film's atom first); contacts within 1.17 times their covalent radii and 0.7 Å of both atoms' shortest: Al–O 4.8 per nm² at 1.77–1.92 Å, N–Cu 6.4 per nm² at 1.88–2.16 Å", "structure": {"cell_A": [[5.996, 0.0, 0.0], [0.0, 10.385, 0.0], [0.0, 0.0, 53.76]], "symbols": "O Cu Cu Cu Cu O O Cu Cu Cu Cu O O Cu Cu Cu Cu O O Cu Cu Cu Cu O O Cu Cu Cu Cu O O Cu Cu Cu Cu O O Cu Cu Cu Cu O O Cu Cu Cu Cu O O Cu Cu Cu Cu O O Cu Cu Cu Cu O O Cu Cu Cu Cu O O Cu Cu Cu Cu O O Cu Cu Cu Cu O O Cu Cu Cu Cu O O Cu Cu Cu Cu O O Cu Cu Cu Cu O O Cu Cu Cu Cu O O Cu Cu Cu Cu O In In N N Al Al N N In In N N Al Al N N In In N N Al Al N N In In N N Al Al N N In In N N Al Al N N In In N N Al Al N N In In N N Al Al N N In In N N Al Al N N In In N N Al Al N N In In N N Al Al N N In In N N Al Al N N In In N N Al Al N N", "substrate_atoms": 108, "positions_from_the_learned_potential_A": [[3.0, 1.24, 7.04], [0.07, 2.38, 7.92], [4.49, 0.47, 7.71], [1.52, 0.44, 7.69], [2.97, 2.92, 7.71], [6.0, 9.9, 8.2], [5.98, 3.45, 9.49], [0.0, 10.16, 10.04], [1.47, 2.62, 10.16], [4.5, 2.6, 10.15], [2.99, 10.37, 10.06], [2.99, 1.71, 10.67], [0.0, 0.0, 11.87], [3.0, 1.73, 12.48], [4.5, 4.33, 12.48], [1.5, 4.33, 12.48], [6.0, 1.73, 12.48], [6.0, 3.46, 13.09], [3.0, 1.73, 14.32], [6.0, 3.46, 14.93], [4.5, 0.87, 14.93], [1.5, 0.87, 14.93], [3.0, 3.46, 14.93], [0.0, 0.0, 15.54], [0.0, 3.46, 16.77], [0.0, 0.0, 17.38], [1.5, 2.6, 17.38], [4.5, 2.6, 17.38], [3.0, -0.0, 17.38], [3.0, 1.73, 17.99], [0.0, 0.0, 19.21], [3.0, 1.73, 19.82], [4.5, 4.33, 19.82], [1.5, 4.33, 19.82], [0.0, 1.73, 19.82], [0.0, 3.46, 20.44], [3.0, 1.73, 21.66], [0.0, 3.46, 22.27], [4.5, 0.87, 22.27], [1.5, 0.87, 22.27], [3.0, 3.46, 22.27], [5.99, 0.01, 22.78], [0.11, 3.3, 24.08], [0.31, 10.34, 24.56], [1.65, 2.44, 24.68], [4.63, 2.43, 24.75], [3.19, 10.36, 24.82], [3.15, 1.68, 25.5], [0.76, 10.05, 26.25], [2.86, 2.47, 27.18], [4.54, 4.4, 26.9], [1.22, 4.13, 26.49], [0.22, 1.34, 26.84], [5.75, 3.11, 27.43], [0.0, 6.44, 7.04], [3.06, 7.57, 7.92], [1.49, 5.67, 7.71], [4.52, 5.64, 7.69], [5.97, 8.12, 7.71], [3.0, 4.71, 8.2], [2.98, 8.65, 9.49], [3.0, 4.97, 10.04], [4.47, 7.81, 10.16], [1.5, 7.8, 10.15], [5.99, 5.18, 10.06], [5.98, 6.91, 10.67], [3.0, 5.19, 11.87], [0.0, 6.92, 12.48], [1.5, 9.52, 12.48], [4.5, 9.52, 12.48], [3.0, 6.92, 12.48], [3.0, 8.65, 13.09], [0.0, 6.92, 14.32], [3.0, 8.65, 14.93], [1.5, 6.06, 14.93], [4.5, 6.06, 14.93], [6.0, 8.65, 14.93], [3.0, 5.19, 15.54], [3.0, 8.65, 16.77], [3.0, 5.19, 17.38], [4.5, 7.79, 17.38], [1.5, 7.79, 17.38], [0.0, 5.19, 17.38], [0.0, 6.92, 17.99], [3.0, 5.19, 19.21], [0.0, 6.92, 19.82], [1.5, 9.52, 19.82], [4.5, 9.52, 19.82], [3.0, 6.92, 19.82], [3.0, 8.65, 20.44], [0.0, 6.92, 21.66], [3.0, 8.65, 22.27], [1.5, 6.06, 22.27], [4.5, 6.06, 22.27], [0.0, 8.65, 22.27], [3.0, 5.19, 23.02], [3.07, 8.67, 24.08], [2.92, 5.31, 24.97], [4.56, 7.74, 24.61], [1.57, 7.73, 24.57], [0.06, 5.09, 24.53], [0.08, 6.83, 25.12], [3.06, 5.58, 26.97], [0.28, 6.33, 26.92], [2.32, 9.12, 26.9], [4.81, 9.54, 26.47], [3.93, 7.23, 27.19], [5.12, 8.42, 27.96], [3.59, 2.71, 46.69], [5.48, 0.12, 46.7], [3.45, 0.64, 46.72], [5.62, 8.43, 46.71], [2.5, 0.15, 45.18], [0.58, 2.74, 45.17], [2.32, 8.67, 45.19], [0.76, 0.88, 45.19], [3.51, 2.77, 43.52], [5.57, 0.17, 43.53], [3.41, 0.6, 43.51], [5.66, 8.38, 43.51], [2.49, 0.14, 41.89], [0.59, 2.71, 41.89], [2.33, 8.65, 41.89], [0.74, 0.84, 41.89], [3.51, 2.78, 40.25], [5.57, 0.15, 40.25], [3.42, 0.61, 40.25], [5.67, 8.36, 40.25], [2.49, 0.14, 38.61], [0.59, 2.71, 38.61], [2.33, 8.65, 38.61], [0.74, 0.84, 38.61], [3.51, 2.78, 36.97], [5.57, 0.15, 36.97], [3.42, 0.61, 36.97], [5.67, 8.36, 36.97], [2.49, 0.14, 35.33], [0.59, 2.71, 35.33], [2.33, 8.65, 35.33], [0.74, 0.84, 35.33], [3.51, 2.78, 33.69], [5.57, 0.15, 33.69], [3.42, 0.61, 33.69], [5.67, 8.36, 33.69], [2.47, 0.12, 32.11], [0.6, 2.72, 32.09], [2.35, 8.63, 32.02], [0.72, 0.85, 32.04], [3.54, 2.81, 30.38], [5.49, 0.13, 30.4], [3.4, 0.64, 30.49], [5.63, 8.38, 30.59], [2.24, 0.12, 29.16], [0.6, 2.77, 29.0], [2.19, 8.73, 28.79], [0.68, 0.96, 28.85], [3.59, 7.9, 46.69], [5.48, 5.31, 46.7], [3.45, 5.83, 46.72], [5.62, 3.24, 46.71], [2.5, 5.34, 45.18], [0.58, 7.93, 45.17], [2.32, 3.47, 45.19], [0.76, 6.07, 45.19], [3.51, 7.96, 43.52], [5.57, 5.36, 43.53], [3.41, 5.79, 43.51], [5.66, 3.18, 43.51], [2.49, 5.33, 41.89], [0.59, 7.9, 41.89], [2.33, 3.46, 41.89], [0.74, 6.03, 41.89], [3.51, 7.97, 40.25], [5.57, 5.34, 40.25], [3.42, 5.8, 40.25], [5.67, 3.17, 40.25], [2.49, 5.33, 38.61], [0.59, 7.9, 38.61], [2.33, 3.46, 38.61], [0.74, 6.03, 38.61], [3.51, 7.97, 36.97], [5.57, 5.34, 36.97], [3.42, 5.8, 36.97], [5.67, 3.17, 36.97], [2.49, 5.33, 35.33], [0.59, 7.9, 35.33], [2.33, 3.46, 35.33], [0.74, 6.03, 35.33], [3.51, 7.97, 33.69], [5.57, 5.34, 33.69], [3.42, 5.8, 33.69], [5.67, 3.17, 33.69], [2.48, 5.32, 32.05], [0.61, 7.9, 32.12], [2.35, 3.45, 32.03], [0.74, 6.03, 32.03], [3.51, 7.96, 30.31], [5.54, 5.41, 30.36], [3.38, 5.78, 30.34], [5.64, 3.27, 30.51], [2.41, 5.3, 28.76], [0.5, 7.96, 28.98], [2.34, 3.43, 28.71], [0.75, 6.11, 28.72]], "relaxed_positions_A": [[3.0, 1.24, 7.04], [0.07, 2.38, 7.92], [4.49, 0.47, 7.71], [1.52, 0.44, 7.69], [2.97, 2.92, 7.71], [6.0, 9.9, 8.2], [5.98, 3.45, 9.49], [0.0, 10.16, 10.04], [1.47, 2.62, 10.16], [4.5, 2.6, 10.15], [2.99, 10.37, 10.06], [2.99, 1.71, 10.67], [0.0, 0.0, 11.87], [3.0, 1.73, 12.48], [4.5, 4.33, 12.48], [1.5, 4.33, 12.48], [6.0, 1.73, 12.48], [6.0, 3.46, 13.09], [3.0, 1.73, 14.32], [6.0, 3.46, 14.93], [4.5, 0.87, 14.93], [1.5, 0.87, 14.93], [3.0, 3.46, 14.93], [0.0, 0.0, 15.54], [0.0, 3.46, 16.77], [0.0, 0.0, 17.38], [1.5, 2.6, 17.38], [4.5, 2.6, 17.38], [3.0, 0.0, 17.38], [3.0, 1.73, 17.99], [0.0, 0.0, 19.21], [3.0, 1.73, 19.82], [4.5, 4.33, 19.82], [1.5, 4.33, 19.82], [0.0, 1.73, 19.82], [0.0, 3.46, 20.44], [3.0, 1.73, 21.66], [0.0, 3.46, 22.27], [4.5, 0.87, 22.27], [1.5, 0.87, 22.27], [3.0, 3.46, 22.27], [5.99, 0.01, 22.76], [0.12, 3.29, 24.07], [0.26, 10.3, 24.54], [1.64, 2.42, 24.72], [4.63, 2.46, 24.78], [3.19, 10.35, 24.85], [3.16, 1.67, 25.52], [0.75, 10.03, 26.22], [2.85, 2.46, 27.2], [4.56, 4.41, 26.91], [1.17, 4.08, 26.5], [0.23, 1.33, 26.83], [5.7, 3.07, 27.48], [0.0, 6.44, 7.04], [3.06, 7.57, 7.92], [1.49, 5.67, 7.71], [4.52, 5.64, 7.69], [5.97, 8.12, 7.71], [3.0, 4.71, 8.2], [2.98, 8.65, 9.49], [3.0, 4.97, 10.04], [4.47, 7.81, 10.16], [1.5, 7.8, 10.15], [5.99, 5.18, 10.06], [5.98, 6.91, 10.67], [3.0, 5.19, 11.87], [0.0, 6.92, 12.48], [1.5, 9.52, 12.48], [4.5, 9.52, 12.48], [3.0, 6.92, 12.48], [3.0, 8.65, 13.09], [0.0, 6.92, 14.32], [3.0, 8.65, 14.93], [1.5, 6.06, 14.93], [4.5, 6.06, 14.93], [6.0, 8.65, 14.93], [3.0, 5.19, 15.54], [3.0, 8.65, 16.77], [3.0, 5.19, 17.38], [4.5, 7.79, 17.38], [1.5, 7.79, 17.38], [0.0, 5.19, 17.38], [0.0, 6.92, 17.99], [3.0, 5.19, 19.21], [0.0, 6.92, 19.82], [1.5, 9.52, 19.82], [4.5, 9.52, 19.82], [3.0, 6.92, 19.82], [3.0, 8.65, 20.44], [0.0, 6.92, 21.66], [3.0, 8.65, 22.27], [1.5, 6.06, 22.27], [4.5, 6.06, 22.27], [0.0, 8.65, 22.27], [3.0, 5.19, 23.04], [3.08, 8.67, 24.09], [2.92, 5.3, 25.0], [4.57, 7.75, 24.63], [1.59, 7.72, 24.6], [0.08, 5.07, 24.55], [0.08, 6.81, 25.11], [3.07, 5.59, 26.98], [0.32, 6.31, 26.92], [2.3, 9.11, 26.93], [4.81, 9.54, 26.51], [3.93, 7.24, 27.18], [5.13, 8.4, 27.97], [3.61, 2.7, 46.73], [5.49, 0.1, 46.74], [3.47, 0.63, 46.76], [5.63, 8.42, 46.75], [2.52, 0.13, 45.21], [0.59, 2.73, 45.21], [2.33, 8.65, 45.23], [0.78, 0.86, 45.23], [3.52, 2.76, 43.55], [5.58, 0.16, 43.56], [3.42, 0.58, 43.55], [5.68, 8.37, 43.55], [2.5, 0.12, 41.93], [0.61, 2.7, 41.93], [2.34, 8.64, 41.93], [0.75, 0.83, 41.93], [3.53, 2.76, 40.29], [5.58, 0.14, 40.29], [3.43, 0.59, 40.29], [5.68, 8.35, 40.29], [2.5, 0.12, 38.65], [0.61, 2.7, 38.65], [2.34, 8.64, 38.65], [0.75, 0.83, 38.65], [3.53, 2.76, 37.01], [5.58, 0.14, 37.01], [3.43, 0.59, 37.01], [5.68, 8.35, 37.01], [2.5, 0.12, 35.37], [0.61, 2.7, 35.37], [2.34, 8.64, 35.37], [0.75, 0.83, 35.37], [3.53, 2.76, 33.73], [5.58, 0.14, 33.73], [3.43, 0.59, 33.73], [5.68, 8.35, 33.73], [2.48, 0.11, 32.14], [0.61, 2.71, 32.12], [2.37, 8.62, 32.05], [0.74, 0.84, 32.09], [3.54, 2.8, 30.39], [5.51, 0.13, 30.43], [3.42, 0.63, 30.53], [5.63, 8.36, 30.63], [2.26, 0.13, 29.18], [0.59, 2.75, 29.02], [2.2, 8.74, 28.82], [0.7, 0.94, 28.9], [3.61, 7.89, 46.73], [5.49, 5.3, 46.74], [3.47, 5.82, 46.76], [5.63, 3.23, 46.75], [2.52, 5.33, 45.21], [0.59, 7.92, 45.21], [2.33, 3.46, 45.23], [0.78, 6.06, 45.23], [3.52, 7.95, 43.55], [5.58, 5.35, 43.56], [3.42, 5.78, 43.55], [5.68, 3.17, 43.55], [2.5, 5.32, 41.93], [0.61, 7.89, 41.93], [2.34, 3.45, 41.93], [0.75, 6.02, 41.93], [3.53, 7.96, 40.29], [5.58, 5.33, 40.29], [3.43, 5.79, 40.29], [5.68, 3.16, 40.29], [2.5, 5.32, 38.65], [0.61, 7.89, 38.65], [2.34, 3.45, 38.65], [0.75, 6.02, 38.65], [3.53, 7.96, 37.01], [5.58, 5.33, 37.01], [3.43, 5.79, 37.01], [5.68, 3.16, 37.01], [2.5, 5.32, 35.37], [0.61, 7.89, 35.37], [2.34, 3.45, 35.37], [0.75, 6.02, 35.37], [3.53, 7.96, 33.73], [5.58, 5.33, 33.73], [3.43, 5.79, 33.73], [5.68, 3.16, 33.73], [2.5, 5.31, 32.07], [0.62, 7.89, 32.15], [2.36, 3.45, 32.06], [0.76, 6.02, 32.07], [3.52, 7.95, 30.32], [5.57, 5.41, 30.37], [3.4, 5.76, 30.37], [5.65, 3.26, 30.55], [2.44, 5.29, 28.76], [0.51, 7.96, 29.0], [2.33, 3.43, 28.73], [0.78, 6.12, 28.74]], "largest_force_eV_per_A": 0.064}, "notes_on_the_results": {"warnings": ["The joined cell has rearranged, moving an atom of O in Cu₂O by 2.2 Å, and another search could end elsewhere.", "The crystals have begun to react or mix, and the values include that. These atoms have lost at least half of their shortest bonds to their own crystal, and are bonded to the other: 1 Cu of Cu₂O (from O to Al) and 1 Cu of Cu₂O (from O to N)."]}, "run_times": ["structure search with the learned potential PET-MAD and D3 (204 atoms): 561 s on 16 vCPUs (AMD EPYC).", "r²SCAN+rVV10 potentials and edges of a bulk crystal in our DFT code, 2 runs (6 to 8 atoms): 5 to 6 s each on 16 vCPUs (AMD EPYC).", "HSE06 band edges of a bulk crystal in our DFT code, 2 runs (6 to 8 atoms): 9 s each on 16 vCPUs (AMD EPYC).", "r²SCAN+rVV10 relaxation of a slab in our DFT code, 5 runs (96 to 204 atoms): 96 to 1,442 s each on 16 vCPUs (AMD EPYC).", "r²SCAN+rVV10 single point of a slab in our DFT code, 5 runs (96 to 204 atoms): 35 to 470 s each on 16 vCPUs (AMD EPYC, Intel Xeon)."]}